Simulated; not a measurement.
{"series": "Adsorption of the metal carbonyls on Si₀.₅Ge₀.₅(100)-(2×1), with one H on each dimer atom", "what_changes": "the metal", "about": "These values are gathered from the members' own records, and the series may have further members that aren't given here. A pair of members is compared in the methods that have both. The methods disagree on it if two put it in opposite orders, each by more than any stated margin, and it's otherwise too close to tell if one is within that margin. Signs are counted likewise. A percentage is null where the mean size is within the margin. Agreement between methods doesn't show that they're right.", "quantities": [{"quantity": "adsorption energy, in eV", "methods_and_checks": ["Plane-wave PAW DFT, with one adsorbate in a periodic slab's cell. A learned potential proposed the poses, r²SCAN+rVV10 relaxed the best, and the other functionals took its lowest structure, which they relaxed again on metals and left as it was elsewhere, so another form may be lower in them. Each value is for the lowest structure found in which the adsorbate stays whole, counted from the clean slab and the free adsorbate, and is negative for binding. A member that reacted in every start, or in effect in its lowest structure, is missing. Reactions weren't searched for and no barrier was calculated, so a member with no remark on a lower product may be only metastable too. Members can also differ in their cell, as each one's coverage shows, and unlike surfaces in their slab's thickness and in how fully they're ended."], "members": [{"member": "Cr(CO)6", "note": "0.8 per nm²; no bond to the surface; its class is unchecked against measurements", "r²SCAN+rVV10": -0.41, "rev-vdW-DF2": -0.35, "RPBE-D3": -0.39, "HSE06-D3": -0.54, "ωB97M-V": -0.5}, {"member": "Mo(CO)6", "note": "0.8 per nm²; no bond to the surface; its class is unchecked against measurements", "r²SCAN+rVV10": -0.43, "rev-vdW-DF2": -0.36, "RPBE-D3": -0.41, "HSE06-D3": -0.57, "ωB97M-V": -0.52}, {"member": "W(CO)6", "note": "0.8 per nm²; no bond to the surface; its class is unchecked against measurements", "r²SCAN+rVV10": -0.44, "rev-vdW-DF2": -0.37, "RPBE-D3": -0.43, "HSE06-D3": -0.59, "ωB97M-V": -0.53}], "agreement": {"margin": 0.05, "all methods": {"on_each_member's_sign": {"agree": 3, "disagree": 0}, "on_each_pair's_order": {"agree": 0, "disagree": 0, "too_close_to_tell": 3}}, "rev-vdW-DF2 against r²SCAN+rVV10": {"on_each_member's_sign": {"agree": 3, "disagree": 0}, "on_each_pair's_order": {"agree": 0, "disagree": 0, "too_close_to_tell": 3}, "mean_difference": 0.0667, "mean_absolute_difference_as_percent_of_the_mean_size": 15.6, "mean_absolute_difference_in_changes_between_members_as_percent_of_their_mean_size": null}, "RPBE-D3 against r²SCAN+rVV10": {"on_each_member's_sign": {"agree": 3, "disagree": 0}, "on_each_pair's_order": {"agree": 0, "disagree": 0, "too_close_to_tell": 3}, "mean_difference": 0.0167, "mean_absolute_difference_as_percent_of_the_mean_size": 3.9, "mean_absolute_difference_in_changes_between_members_as_percent_of_their_mean_size": null}, "HSE06-D3 against r²SCAN+rVV10": {"on_each_member's_sign": {"agree": 3, "disagree": 0}, "on_each_pair's_order": {"agree": 0, "disagree": 0, "too_close_to_tell": 3}, "mean_difference": -0.14, "mean_absolute_difference_as_percent_of_the_mean_size": 32.8, "mean_absolute_difference_in_changes_between_members_as_percent_of_their_mean_size": null}, "ωB97M-V against r²SCAN+rVV10": {"on_each_member's_sign": {"agree": 3, "disagree": 0}, "on_each_pair's_order": {"agree": 0, "disagree": 0, "too_close_to_tell": 3}, "mean_difference": -0.09, "mean_absolute_difference_as_percent_of_the_mean_size": 21.1, "mean_absolute_difference_in_changes_between_members_as_percent_of_their_mean_size": null}}}]}